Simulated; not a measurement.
{"formula": "Ti10Ga6N", "space_group": "P-31m", "property": "phonon-limited electrical resistivity", "method": {"name": "An attempt at harmonic phonons and their coupling to the electrons by linear response in r²SCAN, without spin–orbit coupling, and then at the Boltzmann equation, whose result our own script scales to the converged plasma energy", "program": "dft", "known_error": "In our tests it gave 0.35 to 1.6 times the measured resistivities of 37 compounds, and typically 0.85 times."}, "notes": ["The remaining notes are on the crystal's structure and ground state.", "r²SCAN can give a metal moments that are too large, or that the real one lacks, and can choose the wrong order."], "caution": "Some of these results are doubtful; see the notes after them.", "structure": {"cell": {"a": 7.562, "c": 5.277}, "sites": [["Ti", "2c", "1/3", "2/3", 0], ["Ti", "2d", "1/3", "2/3", 0.5], ["Ti", "6k", 0.2298, 0, 0.2375], ["Ga", "6k", 0.3999, 0, 0.7446], ["N", "1a", 0, 0, 0]], "relaxed_in": "r²SCAN", "starting_structure": "a guess, made by putting other elements into another crystal's structure, and relaxing or resizing it with learned potentials"}, "values": {"resistivity_300K_microohm_cm": null}, "ground_state": {"method": "r²SCAN", "program": "dft", "energy_above_hull_meV_per_atom": 4, "magnetic_order": "ferromagnetic"}, "notes_on_the_results": {"notes": ["No value is given. The ground state has moments, which a run in PBEsol didn't keep, and this calculation is of the crystal without them.", "The run's numbers follow all the same. They may be far off.", "The DFT code relaxed the crystal again in r²SCAN, where its volume is 0.3% smaller. Linear response gave its harmonic phonons and their coupling to the electrons, on a mesh that stands for a supercell 15 Å wide. The electrons' smearing of 0.4 eV, with which the phonons were calculated, can hide a weak charge-density wave. For the sums over the Fermi surface, the phonons and their coupling were interpolated onto a much denser mesh.", "By the Boltzmann equation, phonons give a perfect crystal 143 μΩ cm at 300 K, as the inverse of its mean conductivity. It is 231 in the plane of a and b, and 81.3 along c.", "Carriers, in r²SCAN: a plasma energy of 2.37 eV, 1.14 states per eV per atom at the Fermi level, and a root mean square speed of 0.17 × 10⁶ m/s. The plasma energy is a root mean square over directions. It is 1.79 in the plane of a and b, and 3.23 along c. The density of states is averaged over much less than 0.1 eV, and a mean over that range differs from it.", "Scattering: λ = 0.80, and λ_tr = 0.81 with each collision counted by how much it turns the current. Half of λ_tr comes from phonons under 20.1 meV. The lifetime, by Drude's formula, is 6.09 fs.", "In μΩ cm, the resistivity is 1207 λ_tr over the square of the plasma energy in eV, times 0.94 for how fully 300 K excites the phonons, and times 0.87 for the rest: the current favours the states that scatter least, and the bands change within kT of the Fermi level. With only the temperature and the phonons' excitation changed, as in Ziman's formula, it rises by 0.375% per K at 300 K, and falls to 20.3 μΩ cm at 77 K, where that formula errs high. Half of the resistivity at 77 K comes from phonons under 11.7 meV.", "The mean free path, weighted by the current, is 1.49 nm. That is so short that a real crystal's resistivity would begin to saturate, below this value. A square wire 8 nm wide along c, the best of three directions at right angles, would have 89.7 μΩ cm, if its walls scatter every electron diffusely. Wires in other directions may differ: in our two tests on cubic metals, they gave up to 7% more in NiAl, and about twice as much in ReO₃.", "By Drude's formula, the resistivity is scaled from the plasma energy on the Fermi surface's mesh to the converged one. The mean free path isn't scaled, and its change with the mesh isn't given. With an eighth of the points on the mesh for the Fermi surface, the resistivity comes out within 1%, and the wire's differs by 1%. The full mesh's density of states is within 3% of the converged one. The phonons' own mesh wasn't refined. At q = (0, 0, 0.5) and q = (0.5, 0, 0.5) in the reciprocal axes of the cell that is given, where a distortion would double the primitive cell, the phonons are merely interpolated, so an instability there could be missed.", "The Fermi level lies on a narrow peak, where the density of states is 33% above its mean over about 0.2 eV either way. The smeared phonons don't feel that peak, and scattering would wash it out, so λ may be too high. Spin fluctuations are left out, and if they are strong here they would add to the resistivity."]}, "run_times": {"this_property": ["r²SCAN single point (17 atoms, 45 k-points): 9 s on 4 vCPUs (AMD EPYC).", "r²SCAN single point (17 atoms, 490 k-points): 12 s on 16 vCPUs (AMD EPYC).", "r²SCAN relaxation (17 atoms, 175 k-points, 5 steps): 16 s on 16 vCPUs (AMD EPYC).", "r²SCAN DFPT electron–phonon coupling with its ground state, Boltzmann resistivity and Eliashberg equations (17 atoms, 96 k-points, 12-point q-mesh, 2,592-point fine k- and q-mesh): 25 min on 60 vCPUs (Intel Xeon).", "Together these used 25 vCPU-hours."]}}